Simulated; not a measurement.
{"property": "nucleation of a metal on a surface: a small cluster, flat against heaped", "metal": "Rh", "atoms": 4, "substrate": "θ-TaN(0001), with a full layer of NH in the places of the next N", "series": ["Rh clusters on θ-TaN(0001), with a full layer of NH in the places of the next N, by the number of atoms", "Clusters of 4 atoms on θ-TaN(0001), with a full layer of NH in the places of the next N, by the metal", "Clusters of 4 Rh atoms, by the substrate"], "slab": "The slab was cut from the bulk crystal, with 7 atomic layers, and Ta outermost on both sides before its top was covered. The lowest 3 are held at the bulk's places. Its cell has 108 atoms. θ-TaN has the structure of WC, and isn't the usual hexagonal phase, ε. Barrier films are mostly cubic or amorphous. The full, ordered layer is an idealised ending.", "method": "Plane-wave PAW DFT, with a dipole correction, a 3×3 k-mesh and 0.15 eV of Gaussian smearing, from which the energies are extrapolated to none. PBEsol (cutoff 510 eV) chose the structures. r²SCAN+rVV10 (510 eV) and RPBE (510 eV) relaxed those again wherever they give a value, with no wider search. All are on r²SCAN+rVV10's lattice. In the DFT code each final energy had a search for lower electronic states with collinear spins, which doesn't try every magnetic order. There is no spin–orbit, zero-point or thermal term, and no vibrations were calculated. The free atom is in each method's lowest state, which needn't be the real atom's.", "search": "The learned potentials PET-MAD-S v1.6.0 and PET-OMat-S v1.0.0 (with D3) and a third one relaxed 522 random, grown and altered starts, some of them as deep as the lone adatom, and any that split or came within 4.3 Å of its periodic image was dropped. PBEsol at 450 eV on a 2×2 k-mesh shifted off Γ began to relax 34 of their low structures, and went on with 15, of which 8 had the full settings. A potential also chose some of the relaxations' steps, but every structure here ends on DFT's own forces (at most 0.06 eV/Å, or 0.08 in the other relaxed methods).", "definitions": "A cluster is heaped if an atom sits on top of others, or stands over 1.2 Å above one and clearly further from the slab, so an upright one counts. Any other is called flat, and can be tilted, puckered or even three-dimensional. Either may be a saddle. One under which a bond of the slab has parted counts apart, as reacted. Reactions, alloying and defects weren't searched for. But for their difference, the energies are of the lower of flat and heaped, and a positive binding is a gain.", "known_errors": "This method missed our own marks against measurements. In r²SCAN+rVV10, dimers' binding on metals had a median error of 47% (0.09 eV; always guessing the measured median gives 34%), too strong in 6 of 14, with the right sign in 10 of 11 changes over 0.1 eV. Lone atoms' binding, nearly all on metals, had a median error of 26% (0.53 eV; always guessing the measured median gives 15%), too strong in 21 of 26, with the right sign in 48 of 62 changes over 0.1 eV. Whether the flat cluster of six is the lower gave the observed wetting in 50 of 59 pairs, and wrongly said 'wets' in 9 and 'does not wet' in 0, while guessing that metals alone are wetted gets 50. No nitride, silica or passivated face was among these. A search of twice the effort from another seed, on 25 random pairs of this sort, ended over 0.1 eV lower for 8 of 129 structures and as much higher for 1 (by at most 1.2 eV, or 11% of that one's binding against free atoms). It found 6 forms that the first hadn't, and missed 3. With a denser mesh (and a metal one layer thicker) or a wider sheet, the binding per atom of 12 clusters of four against free atoms moved by at most 0.09 eV (2%). Heaped less flat moved by at most 0.11 eV (10% of its mean size), but for one case whose new search missed the lowest heap, by 2.0 eV.", "doubts": ["Some of these results are doubtful; see the notes after them."], "energies_eV": {"heaped less flat, for the whole cluster (positive if flat is lower)": {"PBEsol": -1.74, "r²SCAN+rVV10": -1.7, "RPBE": -0.9}, "binding per atom, against lone adatoms": {"PBEsol": 1.1, "r²SCAN+rVV10": 1.17, "RPBE": 1.66}, "binding of the last atom, against a lone adatom": {"PBEsol": -0.91}, "energy per atom over the bulk metal": {"PBEsol": 2.91, "r²SCAN+rVV10": 2.8, "RPBE": 2.41}, "binding per atom, against free atoms": {"PBEsol": 3.76, "r²SCAN+rVV10": 2.99, "RPBE": 2.58}, "binding against two clusters, of 2 and 2 atoms": {"PBEsol": 2.72, "RPBE": 3.67}}, "agreement_on_the_sign": {"heaped less flat, for the whole cluster (positive if flat is lower)": "all 3 methods agree", "binding per atom, against lone adatoms": "all 3 methods agree"}, "reacted_over_the_lowest_intact_in_PBEsol_eV": -2.08, "structures_in_PBEsol": {"surface_cell_ang": [[10.15, 0.0], [-5.07, 8.79]], "flat": {"shape": "planar", "raised_atoms": 0, "distances_between_neighbours_ang": [2.31, 2.31, 2.31, 2.31, 3.26, 3.27], "each_atom's_nearest_in_the_slab_ang": ["H 2.20", "H 2.08", "H 2.14", "H 2.07"], "heights_over_the_clean_slab's_highest_atom_but_H_ang": [2.99, 3.08, 3.13, 3.08], "largest_move_of_a_slab_atom_but_H_ang": 0.04, "bader_charge_e": -0.19, "atoms'_Hirshfeld_moments_muB": [0.9, 0.8, 0.8, 0.8], "moment_of_the_cell_muB": 3.7, "work_function_eV": 4.12, "binding_within_the_cluster_lifted_off_and_frozen_eV": 12.33, "binding_of_that_frozen_cluster_to_the_slab_eV": 0.97, "distance_to_its_periodic_image_ang": 6.9, "atoms_from_its_middle_ang": ["Rh 0.82 -1.41 -0.08", "Rh 1.41 0.82 0.01", "Rh -0.82 1.41 0.06", "Rh -1.41 -0.82 0.01"], "nearest_slab_atoms_ang": ["H -1.12 -0.95 -2.04", "H 1.34 0.47 -2.04", "H -1.07 1.81 -2.03", "H 1.31 -2.31 -2.03", "N -1.16 -1.00 -3.10", "N 1.39 0.48 -3.10", "N -1.15 1.93 -3.08", "N 1.39 -2.47 -3.07", "H 1.35 3.31 -2.05", "H -3.60 0.46 -2.05", "H 3.88 1.91 -2.04"]}, "heaped": {"shape": "three-dimensional", "raised_atoms": 3, "distances_between_neighbours_ang": [2.4, 2.4, 2.4, 2.47, 2.47, 2.47], "each_atom's_nearest_in_the_slab_ang": ["N 2.14, N 2.14, N 2.14, H 2.29, H 2.29, H 2.29", "H 2.97, H 3.11, H 3.11", "H 2.97, H 3.10, H 3.11", "H 2.98, H 3.11, H 3.11"], "heights_over_the_clean_slab's_highest_atom_but_H_ang": [1.28, 3.33, 3.32, 3.33], "largest_move_of_a_slab_atom_but_H_ang": 0.06, "bader_charge_e": 0.11, "atoms'_Hirshfeld_moments_muB": [0.0, 0.0, 0.0, 0.0], "moment_of_the_cell_muB": 0.0, "work_function_eV": 3.79, "binding_within_the_cluster_lifted_off_and_frozen_eV": 12.43, "binding_of_that_frozen_cluster_to_the_slab_eV": 2.62, "distance_to_its_periodic_image_ang": 8.2, "atoms_from_its_middle_ang": ["Rh 0.00 0.00 -1.53", "Rh -1.38 0.00 0.51", "Rh 0.69 1.20 0.51", "Rh 0.69 -1.20 0.51"], "nearest_slab_atoms_ang": ["N -0.87 1.50 -2.78", "N 1.74 0.00 -2.78", "N -0.87 -1.51 -2.78", "H -1.13 1.96 -1.89", "H 2.26 0.00 -1.89", "H -1.13 -1.96 -1.89", "H 1.64 2.84 -1.78", "H -3.28 0.00 -1.78", "H 1.64 -2.85 -1.78", "Ta 0.84 1.46 -4.03", "Ta -1.69 0.00 -4.03", "Ta 0.84 -1.47 -4.03"]}, "reacted": {"shape": "three-dimensional", "distances_between_neighbours_ang": [2.45, 2.45, 2.45, 2.5, 2.63], "each_atom's_nearest_in_the_slab_ang": ["H 1.74, N 1.99", "N 2.03, N 2.18, H 2.24", "H 1.72, N 1.87", "H 1.72, H 1.84"], "heights_over_the_clean_slab's_highest_atom_but_H_ang": [1.56, 1.48, 1.76, 3.3], "slab_bonds_parted": {"H–N": 2}, "largest_move_of_a_slab_atom_but_H_ang": 0.13, "bader_charge_e": 0.95, "atoms'_Hirshfeld_moments_muB": [0.5, 0.3, 0.2, 0.7], "moment_of_the_cell_muB": 1.7, "work_function_eV": 4.32, "distance_to_its_periodic_image_ang": 6.4, "atoms_from_its_middle_ang": ["Rh 1.04 -1.62 -0.47", "Rh -1.12 -0.37 -0.55", "Rh -0.40 1.96 -0.26", "Rh 0.48 0.02 1.27"], "nearest_slab_atoms_ang": ["H 0.66 1.72 1.07", "H 1.09 -1.72 1.27", "N -0.09 1.66 -2.08", "N -0.19 -1.42 -2.02", "H 2.57 -3.03 -0.96", "N -2.72 0.07 -1.96", "H -3.12 0.46 -1.09", "H 2.32 0.24 -1.02", "N 2.34 -2.83 -1.96", "H -2.75 3.05 -0.98", "H -0.12 4.57 -0.98", "Ta -1.02 0.13 -3.24", "N 2.42 0.17 -2.05", "Ta 1.53 -1.34 -3.24", "H -0.18 -4.23 -1.01", "H -2.71 -2.85 -1.01", "H 2.32 3.01 -1.02", "N -0.16 4.54 -2.00", "N -2.76 3.05 -2.01", "Ta -1.04 3.05 -3.22", "N -2.73 -2.84 -2.03", "N -0.18 -4.30 -2.03"]}}, "lone_adatom": {"binding_against_the_free_atom_eV": {"PBEsol": 2.66, "r²SCAN+rVV10": 1.82, "RPBE": 0.92}, "in_PBEsol": {"each_atom's_nearest_in_the_slab_ang": ["N 1.98, N 1.98, N 1.98"], "heights_over_the_clean_slab's_highest_atom_but_H_ang": [0.88], "largest_move_of_a_slab_atom_but_H_ang": 0.17, "bader_charge_e": 0.25, "atoms'_Hirshfeld_moments_muB": [0.0], "moment_of_the_cell_muB": 0.0, "work_function_eV": 2.9}}, "free_atom's_unpaired_electrons": {"PBEsol": 3.0, "r²SCAN+rVV10": 3.0, "RPBE": 3.0}, "bulk_metal_cohesive_energy_eV": {"PBEsol": 6.67, "r²SCAN+rVV10": 5.79, "RPBE": 4.99}, "clean_slab_in_PBEsol": {"work_function_eV": 2.85}, "other_runs": "Those of the lone adatom, the clean slab and the other references are in this pair's record of two atoms, and each smaller cluster's in its own.", "notes_on_the_results": {"doubts": ["The flat cluster rests on top of the surface's caps, 1.7 Å higher than the foot of the heaped one, which reaches between them, so heaped less flat isn't a preference of shape. Starts at the lone adatom's depth left no lower intact flat one, though a flat one between them may have been missed.", "The lowest cluster of 3 lies at another depth than this size's, by over 1.5 Å. So a binding that counts from such a one includes a change of place, and can be large and of either sign.", "The lone adatom is only metastable. A separate search found one that stretches or opens a bond of the surface, and is more strongly bound by 1.13 eV in r²SCAN+rVV10 (38% of its binding) and 1.36 eV in RPBE (60% of its binding).", "With 2 and 4 Rh a reacted structure lies lower in PBEsol, so the intact ones that the energies use are only metastable.", "The program questioned the state or energy of the lone adatom in r²SCAN+rVV10 (lower_energy_magnetic_state), the flat cluster of 3 in r²SCAN+rVV10 (unconfirmed_state), the heaped cluster of 3 in r²SCAN+rVV10 (lower_energy_magnetic_state), the flat cluster in r²SCAN+rVV10 (lower_energy_magnetic_state, unconfirmed_state), the heaped cluster in r²SCAN+rVV10 (lower_energy_magnetic_state, unfinished_search) and the clean slab in r²SCAN+rVV10 (lower_energy_magnetic_state).", "The clean slab is magnetic in r²SCAN+rVV10, which may be an artefact, and the energies there include whatever of that magnetism the metal quenches."]}, "run_times": ["relaxations with a learned potential, and not DFT, 5 runs (112 atoms): 1 to 17 s each on one shared H100.", "search for a cluster's structures on the learned potential PET-MAD-S v1.6.0 (112 atoms): 945 s on 8 vCPUs (AMD EPYC).", "search for a cluster's structures on the learned potential PET-OMat-S v1.0.0 (112 atoms): 866 s on 8 vCPUs (AMD EPYC).", "PBEsol points of a first look at a cluster, in the DFT code, 14 runs (112 atoms): 103 to 676 s each on 16 vCPUs (AMD EPYC, Intel Xeon).", "PBEsol points of a first look at a cluster (first steps chosen on PET-OMat-S v1.0.0, corrected to them), in the DFT code, 6 runs (112 atoms): 161 to 420 s each on 16 vCPUs (AMD EPYC, Intel Xeon).", "PBEsol points of a first look at a cluster (first steps chosen on PET-MAD-S v1.6.0, corrected to them), in the DFT code, 6 runs (112 atoms): 146 to 640 s each on 16 vCPUs (Intel Xeon).", "PBEsol points that relax a cluster (first steps chosen on PET-MAD-S v1.6.0, corrected to them), in the DFT code (112 atoms): 408 s on 16 vCPUs (Intel Xeon).", "PBEsol points that relax a cluster, in the DFT code, 3 runs (112 atoms): 213 to 395 s each on 16 vCPUs (AMD EPYC, Intel Xeon).", "PBEsol points that relax a cluster (first steps chosen on PET-OMat-S v1.0.0, corrected to them), in the DFT code (112 atoms): 626 s on 8 vCPUs (Intel Xeon).", "PBEsol points that relax a cluster, in the DFT code (112 atoms): 399 s on 8 vCPUs (Intel Xeon).", "PBEsol points that relax a cluster (first steps chosen on PET-OMat-S v1.0.0, corrected to them), in the DFT code (112 atoms): 239 s on 16 vCPUs (Intel Xeon).", "PBEsol points that relax a cluster, with the search for lower states, in the DFT code, 7 runs (112 atoms): 428 to 887 s each on 32 vCPUs (AMD EPYC, Intel Xeon).", "PBEsol points that relax a cluster, with the search for lower states (first steps chosen on PET-OMat-S v1.0.0, corrected to them), in the DFT code (112 atoms): 480 s on 32 vCPUs (AMD EPYC).", "PBEsol points that relax a cluster, with the search for lower states (first steps chosen on PET-MAD-S v1.6.0, corrected to them), in the DFT code, 2 runs (112 atoms): 371 to 1,409 s each on 32 vCPUs (AMD EPYC, Intel Xeon).", "search for a cluster's structures at the lone adatom's depth, on the learned potential PET-MAD-S v1.6.0, 3 runs (112 atoms): 146 to 264 s each on 16 vCPUs (AMD EPYC).", "search for a cluster's structures at the lone adatom's depth, on the learned potential PET-OMat-S v1.0.0, 3 runs (112 atoms): 104 to 222 s each on 16 vCPUs (AMD EPYC, Intel Xeon).", "PBEsol points of a first look at a cluster (first steps chosen on PET-MAD-S v1.6.0, corrected to them), in the DFT code, 5 runs (112 atoms): 24 to 36 s each on one H100.", "PBEsol points of a first look at a cluster (first steps chosen on PET-OMat-S v1.0.0, corrected to them), in the DFT code, 3 runs (112 atoms): 25 to 27 s each on one H100.", "PBEsol points that relax a cluster (first steps chosen on PET-OMat-S v1.0.0, corrected to them), in the DFT code, 2 runs (112 atoms): 30 to 33 s each on one H100.", "PBEsol points that relax a cluster (first steps chosen on PET-MAD-S v1.6.0, corrected to them), in the DFT code (112 atoms): 48 s on one H100.", "r²SCAN+rVV10 points that relax a cluster, with the search for lower states, in the DFT code (112 atoms): 4,406 s on 32 vCPUs (AMD EPYC).", "RPBE points that relax a cluster, with the search for lower states, in the DFT code (112 atoms): 1,478 s on 32 vCPUs (AMD EPYC).", "PBEsol single points of a cluster lifted off its slab, with the search for lower states, in the DFT code, 2 runs (4 atoms): 47 s each on 8 vCPUs (AMD EPYC, Intel Xeon).", "r²SCAN+rVV10 points that relax a cluster, with the search for lower states (first steps chosen on PET-MAD-S v1.6.0, corrected to them), in the DFT code (112 atoms): 4,608 s on 32 vCPUs (AMD EPYC).", "RPBE points that relax a cluster, with the search for lower states (first steps chosen on PET-MAD-S v1.6.0, corrected to them), in the DFT code (112 atoms): 550 s on 32 vCPUs (AMD EPYC)."]}